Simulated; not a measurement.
{"material": "P4₂/nmc HfO₂(101) on F-43m InSb(110)", "family": "junctions of semiconductors and insulators", "design": {"substrate": "InSb", "film": "HfO2 P4_2/nmc", "fit": 1}, "method": "One abrupt interface between two stoichiometric slabs in vacuum, at 0 K, with the film strained to the substrate. Indices are on the axes of each space group's standard setting. Each crystal was relaxed beforehand in r²SCAN+rVV10 in VASP. The learned potential PET-MAD ranked its faces and endings, and with D3 chose the arrangement, and but for magnetic metals and some other magnets set the film's thinning and inner displacements and each slab's far face, which DFT holds as they are. r²SCAN+rVV10 in our DFT code (PAW, 480 eV, dipole correction) relaxed up to 6 Å on each side of the interface, and the same atoms of each slab alone, for up to three pairs of endings. The values are those of the pair with the highest work of separation less the cost of its two cuts, which is the potential's less what the bare slabs gain in DFT. Band edges are those of the unstrained bulk crystals in HSE06, plus any spin–orbit shift from r²SCAN in VASP, lined up by the atoms' potentials in each slab's middle, and followed to the interface along any field there.", "check_against_measurements": {"summary": "The valence offsets were compared with published measurements on 103 pairs, whatever face was measured, and the conduction offsets on 40, many of them derived from measured gaps. They were 0.91 and 0.93 eV off (root mean square). Half of the valence offsets were within 0.38 eV, but 19 missed by over 1 eV, and the worst by 3.9 eV. Sorted afterwards, those with a face that is said to be made neutral by a partly filled plane, or with a warning of a field, did no better than predicting no change, and those with a gap of over 6 eV were about 1.2 eV off. The work and the dipole are unchecked. About a fifth of the library was added after this comparison: most of its magnets, ordered alloys and semimetals, every crystal of over 24 atoms, and those with Pr, Nd or a noble gas.", "properties": {"valence offset": {"bar": "missed, with a mean error in a change of 0.92 eV, against a bar of 0.35 and 1.76 for predicting no change", "least_change_taken_as_resolved": "0.95 eV"}, "conduction offset": {"bar": "missed, with a mean error in a change of 0.70 eV, against a bar of 0.35 and 1.42 for predicting no change", "least_change_taken_as_resolved": "0.95 eV"}}}, "known_limit": "Our DFT code often warns that a k-mesh, which is shifted off Γ, lacks the crystal's symmetry. For 107 bulk crystals with that warning, the HSE06 gaps were within 0.1 eV of VASP's. Its effect on the slabs is untested.", "warnings": ["Nothing tests how far the two crystals would react in time, or whether this interface could be grown. Other faces, endings or oxygen contents can give very different values."], "caution": "Some of these results are doubtful; see the notes after them.", "substrate": {"formula": "InSb", "space_group": "F-43m", "lattice_lengths_A": [6.528, 6.528, 6.528], "face": "(110)", "cells_in_the_ending": 1, "outer_planes_before_relaxing": "InSb, InSb at 2.3 Å", "on_the_relaxed_bare_face": "each element's outermost atom lies at a depth of 0.0 Å for Sb and 0.8 Å for In", "hse06_gap_eV": 0.09, "r2scan_rvv10_gap_without_spin_orbit_coupling_eV": 0.09, "spin_orbit_coupling_included": true, "bare_ionisation_energy_eV": 4.59, "bare_electron_affinity_eV": 4.51}, "film": {"formula": "HfO2", "space_group": "P4_2/nmc", "lattice_lengths_A": [3.564, 3.564, 5.152], "face": "(101)", "cells_in_the_ending": 1, "outer_planes_before_relaxing": "O₂, Hf₂ at 0.9 Å, O₂ at 1.6 Å, O₂ at 3.1 Å", "on_the_relaxed_bare_face": "each element's outermost atom lies at a depth of 0.0 Å for O and 0.7 Å for Hf", "note": "The lattice lengths are the unstrained crystal's, and the bare levels the strained film's.", "hse06_gap_eV": 6.3, "r2scan_rvv10_gap_without_spin_orbit_coupling_eV": 5.16, "spin_orbit_coupling_included": true, "bare_ionisation_energy_eV": 8.54, "bare_electron_affinity_eV": 2.23}, "fit": "4 cells of HfO₂(101) on 3 of InSb(110), with [10-1] along [001], in 90.4 Å² and 228 atoms; the film is strained by +4.2% and −2.9% in the plane and −0.4% along its normal", "values": {"valence_offset_eV": -4.2, "conduction_offset_eV": 2.02, "work_of_separation_J_per_m2": 0.52, "shortest_distance_across_A": 2.27, "interface_dipole_eV": -0.26, "alignment": "straddling (type I), with the lower conduction edge in InSb and the higher valence edge in InSb"}, "standard_errors": {}, "definitions": {"valence_offset_eV": "The film's valence edge less the substrate's.", "conduction_offset_eV": "The film's conduction edge less the substrate's.", "work_of_separation_J_per_m2": "The energy to part the interface into two relaxed slabs, with the film still strained.", "shortest_distance_across_A": "The shortest distance between an atom of the substrate and one of the film.", "interface_dipole_eV": "How far joining raises the film's levels against the substrate's, from where a common vacuum level puts them."}, "search": ["the learned potential PET-MAD, with D3's dispersion, relaxed 32 placings, and has a work of separation of 0.53 J/m² for this one", "InSb ends, before relaxing and in one cell of its face, in InSb, InSb at 2.3 Å", "HfO₂ ends, before relaxing and in one cell of its face, in O₂, Hf₂ at 0.9 Å, O₂ at 1.6 Å, O₂ at 3.1 Å"], "other_endings": [], "bonding": "shortest distance across 2.27 Å (O–In, the film's atom first); contacts within 1.17 times their covalent radii and 0.7 Å of both atoms' shortest: O–In 2.2 per nm² at 2.27–2.29 Å, Hf–Sb 4.4 per nm² at 3.09–3.64 Å", "structure": {"cell_A": [[0.0, 6.528, 0.0], [-13.847, 0.0, 0.0], [0.0, 0.0, 56.0]], "symbols": "In Sb In Sb In Sb In Sb In Sb In Sb In Sb In Sb In Sb In Sb In Sb In Sb In Sb In Sb In Sb In Sb In Sb In Sb In Sb In Sb In Sb In Sb In Sb In Sb In Sb In Sb In Sb In Sb In Sb In Sb O O Hf Hf O O O O Hf Hf O O O O Hf Hf O O O O Hf Hf O O O O Hf Hf O O O O Hf Hf O O O O Hf Hf O O O O Hf Hf O O O O Hf Hf O O O O Hf Hf O O O O Hf Hf O O O O Hf Hf O O O O Hf Hf O O O O Hf Hf O O O O Hf Hf O O O O Hf Hf O O O O Hf Hf O O O O Hf Hf O O O O Hf Hf O O O O Hf Hf O O O O Hf Hf O O O O Hf Hf O O O O Hf Hf O O O O Hf Hf O O O O Hf Hf O O O O Hf Hf O O O O Hf Hf O O O O Hf Hf O O", "substrate_atoms": 60, "positions_from_the_learned_potential_A": [[-6.93, 3.73, 7.63], [-9.23, 5.1, 6.82], [-9.22, 6.47, 9.32], [-6.92, 1.58, 9.41], [-6.92, 3.26, 11.69], [-9.23, 4.9, 11.69], [-9.23, 0.0, 13.99], [-6.92, 1.63, 13.99], [-6.92, 3.26, 16.3], [-9.23, 4.9, 16.3], [-9.23, 0.0, 18.61], [-6.92, 1.63, 18.61], [-6.92, 3.26, 20.92], [-9.23, 4.9, 20.92], [-9.23, 0.0, 23.23], [-6.92, 1.63, 23.23], [-6.94, 3.3, 25.49], [-9.23, 4.93, 25.55], [-9.11, 0.2, 27.75], [-6.92, 1.93, 27.87], [-2.31, 3.73, 7.63], [-4.62, 5.1, 6.82], [-4.61, 6.47, 9.32], [-2.3, 1.58, 9.41], [-2.31, 3.26, 11.69], [-4.62, 4.9, 11.69], [-4.62, 0.0, 13.99], [-2.31, 1.63, 13.99], [-2.31, 3.26, 16.3], [-4.62, 4.9, 16.3], [-4.62, 0.0, 18.61], [-2.31, 1.63, 18.61], [-2.31, 3.26, 20.92], [-4.62, 4.9, 20.92], [-4.62, 0.0, 23.23], [-2.31, 1.63, 23.23], [-2.42, 3.18, 25.62], [-4.64, 4.91, 25.54], [-4.77, 0.18, 27.75], [-2.29, 1.6, 27.92], [-11.54, 3.73, 7.63], [-13.85, 5.1, 6.82], [-13.84, 6.47, 9.32], [-11.53, 1.58, 9.41], [-11.54, 3.26, 11.69], [0.0, 4.9, 11.69], [0.0, 0.0, 13.99], [-11.54, 1.63, 13.99], [-11.54, 3.26, 16.3], [0.0, 4.9, 16.3], [0.0, 0.0, 18.61], [-11.54, 1.63, 18.61], [-11.54, 3.26, 20.92], [0.0, 4.9, 20.92], [0.0, 0.0, 23.23], [-11.54, 1.63, 23.23], [-11.46, 3.19, 25.61], [-0.01, 4.67, 25.35], [-0.01, 0.23, 27.15], [-11.59, 1.62, 27.91], [-12.15, 4.37, 49.18], [-10.42, 1.65, 49.15], [-10.42, 5.41, 48.26], [-12.15, 2.41, 48.43], [-12.15, 6.52, 47.82], [-10.42, 3.63, 47.39], [-12.15, 2.08, 46.34], [-10.42, 5.8, 46.1], [-10.42, 3.29, 45.37], [-12.15, 0.2, 45.54], [-12.15, 4.23, 44.86], [-10.42, 1.41, 44.56], [-12.15, 6.37, 43.44], [-10.42, 3.59, 43.12], [-10.42, 1.13, 42.5], [-12.15, 4.51, 42.58], [-12.15, 2.05, 41.96], [-10.42, 5.8, 41.64], [-12.15, 4.26, 40.52], [-10.42, 1.48, 40.2], [-10.42, 5.55, 39.58], [-12.15, 2.39, 39.66], [-12.15, 6.46, 39.04], [-10.42, 3.68, 38.72], [-12.15, 2.15, 37.6], [-10.42, 5.89, 37.28], [-10.42, 3.44, 36.66], [-12.15, 0.28, 36.74], [-12.15, 4.35, 36.12], [-10.42, 1.57, 35.8], [-12.16, 0.02, 34.69], [-10.42, 3.65, 34.33], [-10.42, 1.25, 33.73], [-12.15, 4.67, 33.88], [-12.14, 2.02, 33.01], [-10.45, 5.87, 32.97], [-12.11, 4.28, 31.87], [-10.35, 1.28, 31.26], [-10.46, 5.53, 30.89], [-12.15, 2.48, 30.87], [-12.16, 6.06, 30.0], [-10.34, 3.58, 30.14], [-1.76, 4.37, 49.18], [-0.03, 1.65, 49.15], [-0.03, 5.41, 48.26], [-1.76, 2.41, 48.43], [-1.76, 6.52, 47.82], [-0.03, 3.63, 47.39], [-1.76, 2.08, 46.34], [-0.03, 5.8, 46.1], [-0.03, 3.29, 45.37], [-1.77, 0.2, 45.54], [-1.76, 4.23, 44.86], [-0.03, 1.41, 44.56], [-1.77, 6.37, 43.44], [-0.03, 3.59, 43.12], [-0.03, 1.13, 42.5], [-1.76, 4.51, 42.58], [-1.76, 2.05, 41.96], [-0.04, 5.8, 41.64], [-1.77, 4.26, 40.52], [-0.03, 1.48, 40.2], [-0.03, 5.55, 39.58], [-1.76, 2.39, 39.66], [-1.76, 6.46, 39.04], [-0.04, 3.68, 38.72], [-1.77, 2.15, 37.6], [-0.03, 5.89, 37.28], [-0.03, 3.44, 36.66], [-1.76, 0.28, 36.74], [-1.76, 4.35, 36.12], [-0.04, 1.57, 35.8], [-1.76, 0.02, 34.69], [-0.03, 3.63, 34.31], [-0.04, 1.24, 33.73], [-1.76, 4.67, 33.88], [-1.78, 2.01, 33.01], [-0.03, 5.84, 32.95], [-1.81, 4.28, 31.87], [-0.03, 1.29, 31.26], [-0.03, 5.5, 30.88], [-1.77, 2.48, 30.87], [-1.75, 6.06, 30.01], [-0.03, 3.55, 30.12], [-5.22, 4.37, 49.18], [-3.49, 1.65, 49.15], [-3.5, 5.41, 48.26], [-5.23, 2.41, 48.43], [-5.23, 6.52, 47.82], [-3.49, 3.63, 47.39], [-5.22, 2.08, 46.34], [-3.5, 5.8, 46.1], [-3.5, 3.29, 45.37], [-5.23, 0.2, 45.54], [-5.23, 4.23, 44.86], [-3.5, 1.41, 44.56], [-5.23, 6.37, 43.44], [-3.5, 3.59, 43.12], [-3.5, 1.13, 42.5], [-5.23, 4.51, 42.58], [-5.23, 2.05, 41.96], [-3.5, 5.8, 41.64], [-5.23, 4.26, 40.52], [-3.5, 1.48, 40.2], [-3.5, 5.55, 39.58], [-5.23, 2.39, 39.66], [-5.23, 6.46, 39.04], [-3.5, 3.68, 38.72], [-5.23, 2.15, 37.6], [-3.5, 5.89, 37.28], [-3.5, 3.44, 36.66], [-5.23, 0.28, 36.74], [-5.23, 4.35, 36.12], [-3.5, 1.57, 35.8], [-5.23, 0.04, 34.68], [-3.49, 3.65, 34.33], [-3.5, 1.25, 33.73], [-5.22, 4.68, 33.89], [-5.24, 2.12, 33.05], [-3.47, 5.87, 32.97], [-5.24, 4.41, 31.87], [-3.57, 1.27, 31.25], [-3.46, 5.53, 30.88], [-5.23, 2.59, 30.96], [-5.19, 6.0, 29.8], [-3.57, 3.57, 30.13], [-8.69, 4.37, 49.18], [-6.96, 1.65, 49.15], [-6.96, 5.41, 48.26], [-8.69, 2.41, 48.43], [-8.69, 6.52, 47.82], [-6.96, 3.63, 47.39], [-8.69, 2.08, 46.34], [-6.96, 5.8, 46.1], [-6.96, 3.29, 45.37], [-8.69, 0.2, 45.54], [-8.69, 4.23, 44.86], [-6.96, 1.41, 44.56], [-8.69, 6.37, 43.44], [-6.96, 3.59, 43.12], [-6.96, 1.13, 42.5], [-8.69, 4.51, 42.58], [-8.69, 2.05, 41.96], [-6.96, 5.8, 41.64], [-8.69, 4.26, 40.52], [-6.96, 1.48, 40.2], [-6.96, 5.55, 39.58], [-8.69, 2.39, 39.66], [-8.69, 6.46, 39.04], [-6.96, 3.68, 38.72], [-8.69, 2.15, 37.6], [-6.96, 5.89, 37.28], [-6.96, 3.44, 36.66], [-8.69, 0.28, 36.74], [-8.69, 4.35, 36.12], [-6.96, 1.57, 35.8], [-8.69, 0.04, 34.68], [-6.96, 3.69, 34.34], [-6.96, 1.25, 33.75], [-8.69, 4.68, 33.89], [-8.67, 2.13, 33.06], [-6.95, 5.91, 32.94], [-8.67, 4.42, 31.87], [-6.96, 1.28, 31.23], [-6.96, 5.6, 30.85], [-8.68, 2.59, 30.97], [-8.72, 6.01, 29.8], [-6.96, 3.63, 30.21]], "relaxed_positions_A": [[-6.93, 3.73, 7.63], [-9.23, 5.1, 6.82], [-9.22, 6.47, 9.32], [-6.92, 1.58, 9.41], [-6.92, 3.26, 11.69], [-9.23, 4.9, 11.69], [-9.23, 0.0, 13.99], [-6.92, 1.63, 13.99], [-6.92, 3.26, 16.3], [-9.23, 4.9, 16.3], [-9.23, 0.0, 18.61], [-6.92, 1.63, 18.61], [-6.92, 3.26, 20.92], [-9.23, 4.9, 20.92], [-9.23, 0.0, 23.23], [-6.92, 1.63, 23.23], [-6.93, 3.3, 25.48], [-9.22, 4.93, 25.57], [-9.12, 0.24, 27.72], [-6.9, 1.92, 27.88], [-2.31, 3.73, 7.63], [-4.62, 5.1, 6.82], [-4.61, 6.47, 9.32], [-2.3, 1.58, 9.41], [-2.31, 3.26, 11.69], [-4.62, 4.9, 11.69], [-4.62, 0.0, 13.99], [-2.31, 1.63, 13.99], [-2.31, 3.26, 16.3], [-4.62, 4.9, 16.3], [-4.62, 0.0, 18.61], [-2.31, 1.63, 18.61], [-2.31, 3.26, 20.92], [-4.62, 4.9, 20.92], [-4.62, 0.0, 23.23], [-2.31, 1.63, 23.23], [-2.39, 3.19, 25.59], [-4.62, 4.9, 25.55], [-4.73, 0.2, 27.7], [-2.26, 1.63, 27.93], [-11.54, 3.73, 7.63], [-13.85, 5.1, 6.82], [-13.84, 6.47, 9.32], [-11.53, 1.58, 9.41], [-11.54, 3.26, 11.69], [0.0, 4.9, 11.69], [0.0, 0.0, 13.99], [-11.54, 1.63, 13.99], [-11.54, 3.26, 16.3], [0.0, 4.9, 16.3], [0.0, 0.0, 18.61], [-11.54, 1.63, 18.61], [-11.54, 3.26, 20.92], [0.0, 4.9, 20.92], [0.0, 0.0, 23.23], [-11.54, 1.63, 23.23], [-11.45, 3.21, 25.59], [-0.0, 4.69, 25.38], [0.01, 0.22, 27.19], [-11.59, 1.66, 27.93], [-12.15, 4.38, 49.19], [-10.42, 1.66, 49.16], [-10.42, 5.42, 48.26], [-12.15, 2.42, 48.43], [-12.15, 6.53, 47.82], [-10.42, 3.64, 47.4], [-12.15, 2.09, 46.34], [-10.42, 5.81, 46.1], [-10.42, 3.3, 45.38], [-12.15, 0.21, 45.54], [-12.15, 4.24, 44.86], [-10.42, 1.42, 44.57], [-12.15, 6.38, 43.44], [-10.42, 3.6, 43.12], [-10.42, 1.14, 42.51], [-12.15, 4.52, 42.58], [-12.15, 2.06, 41.97], [-10.42, 5.81, 41.65], [-12.15, 4.27, 40.52], [-10.42, 1.49, 40.2], [-10.42, 5.56, 39.59], [-12.15, 2.4, 39.66], [-12.15, 6.47, 39.05], [-10.42, 3.69, 38.73], [-12.15, 2.16, 37.6], [-10.42, 5.9, 37.28], [-10.42, 3.45, 36.67], [-12.15, 0.29, 36.74], [-12.15, 4.36, 36.13], [-10.42, 1.58, 35.81], [-12.17, 0.02, 34.7], [-10.42, 3.68, 34.36], [-10.42, 1.26, 33.72], [-12.16, 4.66, 33.87], [-12.15, 2.06, 33.06], [-10.46, 5.89, 32.97], [-12.11, 4.28, 31.86], [-10.36, 1.31, 31.31], [-10.46, 5.55, 30.88], [-12.15, 2.49, 30.85], [-12.18, 6.1, 30.04], [-10.34, 3.6, 30.13], [-1.77, 4.38, 49.19], [-0.04, 1.66, 49.16], [-0.04, 5.42, 48.26], [-1.77, 2.42, 48.43], [-1.77, 6.53, 47.82], [-0.03, 3.64, 47.4], [-1.77, 2.09, 46.34], [-0.04, 5.81, 46.1], [-0.04, 3.3, 45.38], [-1.77, 0.21, 45.54], [-1.77, 4.24, 44.86], [-0.04, 1.42, 44.57], [-1.77, 6.38, 43.44], [-0.04, 3.6, 43.12], [-0.04, 1.14, 42.51], [-1.77, 4.52, 42.58], [-1.77, 2.06, 41.97], [-0.04, 5.81, 41.65], [-1.77, 4.27, 40.52], [-0.04, 1.49, 40.2], [-0.04, 5.56, 39.59], [-1.77, 2.4, 39.66], [-1.77, 6.47, 39.05], [-0.04, 3.69, 38.73], [-1.77, 2.16, 37.6], [-0.04, 5.9, 37.28], [-0.04, 3.45, 36.67], [-1.77, 0.29, 36.74], [-1.77, 4.36, 36.13], [-0.04, 1.58, 35.81], [-1.75, 0.02, 34.7], [-0.04, 3.66, 34.34], [-0.04, 1.24, 33.71], [-1.77, 4.66, 33.87], [-1.78, 2.06, 33.06], [-0.04, 5.85, 32.95], [-1.81, 4.28, 31.86], [-0.03, 1.33, 31.31], [-0.04, 5.5, 30.88], [-1.77, 2.49, 30.85], [-1.75, 6.1, 30.04], [-0.04, 3.57, 30.11], [-5.23, 4.38, 49.19], [-3.5, 1.66, 49.16], [-3.5, 5.42, 48.26], [-5.23, 2.42, 48.43], [-5.23, 6.53, 47.82], [-3.5, 3.64, 47.4], [-5.23, 2.09, 46.34], [-3.5, 5.81, 46.1], [-3.5, 3.3, 45.38], [-5.23, 0.21, 45.54], [-5.23, 4.24, 44.86], [-3.5, 1.42, 44.57], [-5.23, 6.38, 43.44], [-3.5, 3.6, 43.12], [-3.5, 1.14, 42.51], [-5.23, 4.52, 42.58], [-5.23, 2.06, 41.97], [-3.5, 5.81, 41.65], [-5.23, 4.27, 40.52], [-3.5, 1.49, 40.2], [-3.5, 5.56, 39.59], [-5.23, 2.4, 39.66], [-5.23, 6.47, 39.05], [-3.5, 3.69, 38.73], [-5.23, 2.16, 37.6], [-3.5, 5.9, 37.28], [-3.5, 3.45, 36.67], [-5.23, 0.29, 36.74], [-5.23, 4.36, 36.13], [-3.5, 1.58, 35.81], [-5.23, 0.04, 34.69], [-3.5, 3.68, 34.36], [-3.5, 1.26, 33.72], [-5.22, 4.68, 33.88], [-5.24, 2.15, 33.08], [-3.46, 5.88, 32.97], [-5.2, 4.42, 31.88], [-3.56, 1.31, 31.3], [-3.46, 5.54, 30.88], [-5.23, 2.61, 30.94], [-5.19, 6.05, 29.84], [-3.57, 3.6, 30.12], [-8.69, 4.38, 49.19], [-6.96, 1.66, 49.16], [-6.96, 5.42, 48.26], [-8.69, 2.42, 48.43], [-8.69, 6.53, 47.82], [-6.96, 3.64, 47.4], [-8.69, 2.09, 46.34], [-6.96, 5.81, 46.1], [-6.96, 3.3, 45.38], [-8.69, 0.21, 45.54], [-8.69, 4.24, 44.86], [-6.96, 1.42, 44.57], [-8.69, 6.38, 43.44], [-6.96, 3.6, 43.12], [-6.96, 1.14, 42.51], [-8.69, 4.52, 42.58], [-8.69, 2.06, 41.97], [-6.96, 5.81, 41.65], [-8.69, 4.27, 40.52], [-6.96, 1.49, 40.2], [-6.96, 5.56, 39.59], [-8.69, 2.4, 39.66], [-8.69, 6.47, 39.05], [-6.96, 3.69, 38.73], [-8.69, 2.16, 37.6], [-6.96, 5.9, 37.28], [-6.96, 3.45, 36.67], [-8.69, 0.29, 36.74], [-8.69, 4.36, 36.13], [-6.96, 1.58, 35.81], [-8.69, 0.04, 34.69], [-6.96, 3.71, 34.37], [-6.96, 1.25, 33.72], [-8.7, 4.68, 33.89], [-8.68, 2.16, 33.09], [-6.96, 5.9, 32.94], [-8.72, 4.43, 31.88], [-6.96, 1.31, 31.3], [-6.96, 5.64, 30.84], [-8.69, 2.62, 30.96], [-8.72, 6.06, 29.84], [-6.97, 3.68, 30.27]], "largest_force_eV_per_A": 0.035}, "notes_on_the_results": {"warnings": ["r²SCAN inverts InSb's bands, at least with spin–orbit coupling, so its shifts are those of its p and s levels at Γ, which were told apart once beforehand. Its edges are less sure for that."]}, "run_times": ["structure search with the learned potential PET-MAD and D3 (228 atoms): 575 s on 16 vCPUs (AMD EPYC).", "r²SCAN+rVV10 potentials and edges of a bulk crystal in our DFT code, 2 runs (2 to 6 atoms): 4 to 5 s each on 16 vCPUs (AMD EPYC).", "HSE06 band edges of a bulk crystal in our DFT code, 2 runs (2 to 6 atoms): 6 to 7 s each on 16 vCPUs (AMD EPYC).", "r²SCAN+rVV10 relaxation of a slab in our DFT code, 3 runs (60 to 228 atoms): 77 to 2,278 s each on 16 vCPUs (AMD EPYC).", "r²SCAN+rVV10 single point of a slab in our DFT code, 3 runs (60 to 228 atoms): 52 to 741 s each on 16 vCPUs (AMD EPYC, Intel Xeon)."]}